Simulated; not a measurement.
{"property": "local vibrational modes of a defect", "host": "polar orthorhombic HfO₂", "formula": "HfO2", "defect": "N on a site of O paired with Ti on a site of Hf", "symbol": "N_O–Ti_Hf", "charge": "+3", "space_group_of_the_host": "Pca2_1", "series": ["Local modes of N on a site of O paired with another defect, in polar orthorhombic HfO₂", "Local modes of N_O–Ti_Hf in polar orthorhombic HfO₂, by charge", "Local modes of N_O–Ti_Hf(+3) across hosts"], "method": "Every value is calculated by DFT, and not measured, in the plane-wave PAW program VASP 6.6.1, and is in the meta-GGA r²SCAN unless it's under another method's name. The cell has 96 sites, on the lattice of r²SCAN in our DFT code, with one mean-value k-point, a cutoff of 500 eV and the PAW files Hf_sv_GW, N_GW_new, O_GW_new and Ti_sv_GW. Its charge has a uniform background, and its forces no correction for that. Each run began with a rough one in PBEsol, from neutral atoms, whose mismatch in charge can set off a BRMIX warning there. The form and spin that it starts from were the lowest at this charge in HSE06, in a search of many sites, shapes and spins in our DFT code, on an earlier build, in which this charge is stable for some Fermi levels. That leaves out states whose carrier spreads into the host's bands. Such a search misses a lower form in about 4% of cases. r²SCAN relaxed that start, and moved the light atom (N#1) by ±0.02 Å along three axes. The other force constants began as the perfect supercell's in r²SCAN, with guessed springs for new bonds. Those that a local mode needs were then calculated, by further moves along it, until at least 95% of it lay along calculated moves. That analysis is by our own code. To compare methods, the screened hybrid HSE06 and the GGAs PBEsol and RPBE were each set to relax the defect in that cell, and to move it there along the highest of those modes, up to three (only the highest of a degenerate set), allowing for a small change in their shape. All keep that one lattice. Each method's own would change its values. There is no dispersion term, spin–orbit coupling, temperature or zero-point expansion of the lattice.", "lab_check": "For modes of heavier atoms, r²SCAN passed a check against 45 measured lines in semiconductors, with none in an oxide. It found no mode for one. Its harmonic values of the rest were 2.0% off on average and 9% at worst, and its changes between defects in one host were 8% off, with the right sign in 269 of the 270 that were over 3%. HSE06 was about 2% off, and PBEsol and RPBE 3 to 4% too low. Over both H and heavier atoms, 45 isotope shifts were 4.6% off. Most of the measured lines were read in abstracts, reviews and tables, and no mode in a gap of the host's bands was among them.", "known_error": "In 95 defects in oxides, nitrides and other crystals with wide gaps, a cell of about twice this size changed local modes by 0.5% on average and 2.6% at most, but for one that relaxed otherwise. A 2×2×2 k-mesh changed those of about 120 defects by 0.2% on average and 3% at most. Harder PAW files at 950 eV changed 115 defects' modes by 0.5% on average and 7% at most. Moving every atom changed three defects' by at most 0.2%. A mode near a band's edge can count as local in one cell and not in another, and one can be missed if it's weakly localised, above all in a gap, or if it lies mostly on a displaced neighbour. Under 1,000 cm⁻¹ HSE06's values, which come from its forces, are now and then rough. ", "definitions": "A local mode here lies outside the perfect crystal's phonon bands (over 1% above their top, or in a gap and 2.5% clear of them), and has at least 30% of its kinetic energy on the light atoms and their neighbours. The defect's other atoms may have modes of their own, which are given apart, and only where they were calculated and lie over 2% above the bands. The point group is that of the atoms within about 3 Å of the defect, to 0.05 Å. Modes that it makes degenerate are given as one, at their mean, since the cell's shape and its k-points can split them, and can lower the point group too. Wavenumbers are harmonic unless they're called anharmonic, and are for each element's commonest isotope. Whether a mode shows in infrared absorption or Raman scattering isn't calculated. A light atom's force constants and own wavenumbers are with every other atom held, along its three principal axes, and aren't lines of a spectrum. Its quartiles are those of the wavenumbers among which its kinetic energy along that axis is shared once all atoms move. Inside the host's bands these are rough, since they rest mostly on the perfect crystal's force constants, and are no sharp lines. A small v is a vacancy.", "notes": ["In the search r²SCAN preferred a somewhat different structure, so in r²SCAN this one may be metastable."], "structure_in_r²SCAN": {"shape": "One N lies between the sites, with 2 O at 1.45 Å, 1 Ti at 1.98 Å and 1 Hf at 2.35 Å. One Ti lies 0.42 Å from a 7-fold site of Hf, with 6 O at 1.90 to 2.25 Å and 1 N at 1.98 Å. A 3-fold site of O is empty, 1.23 Å from the N and 2.43 Å from the Ti. Those two atoms are 1.98 Å apart.", "point_group": "C1", "atoms_Å": {"N#1": "0.000 0.000 0.000", "O#2": "-0.372 0.188 1.385", "O#3": "-1.263 -0.206 -0.679", "Ti#4": "-1.014 1.692 -0.158", "Hf#5": "1.764 -1.554 -0.073"}, "largest_force_left_eV/Å": 0.01}, "electrons_in_r²SCAN": {"net_spin_μB": 0, "least_gap_within_one_spin_at_the_k_point_eV": 3.52, "energies_of_other_net_spins_above_it_unrelaxed_eV": {"2 μB": 3.46}}, "top_of_the_host's_phonon_bands_in_r²SCAN": "786 cm⁻¹, from the force constants of a perfect cell of 144 sites. Those lack the long-range field of the longest longitudinal optical waves, which may lie higher, or in a gap. Without that field a gap among the optical bands can also close, and a mode in it then isn't listed.", "local_modes": [{"r²SCAN_wavenumber_cm⁻¹": 941, "degeneracy": 1, "lies": "20% above the host's phonon bands", "shares_of_its_kinetic_energy": {"N#1": 0.6, "O#2": 0.21, "O#3": 0.16}, "moves_for_a_longest_of_1": {"N#1": "0.91 -0.15 -0.38", "O#2": "-0.30 -0.07 0.47", "O#3": "-0.46 -0.11 -0.09", "Ti#4": "-0.01 0.05 -0.01"}, "changes_of_bonds_with_those_moves": {"N#1–O#2": 1.13, "N#1–O#3": 1.06, "N#1–Ti#4": 0.62, "N#1–Hf#5": -0.8}, "isotopes_in_r²SCAN": [{"change": "¹⁵N in place of ¹⁴N at N#1", "wavenumber_cm⁻¹": 922, "shift_cm⁻¹": -18.8}], "by_method_cm⁻¹": {"r²SCAN": 941, "HSE06": 1000, "PBEsol": 944, "RPBE": 921}, "methods'_range_as_%_of_their_mean": 8.3}], "light_atoms_in_r²SCAN": [{"atom": "N#1", "neighbours_Å": {"O#2": 1.446, "O#3": 1.449, "Ti#4": 1.979, "Hf#5": 2.352}, "principal_axes": [{"axis": "-0.90 0.32 0.29", "force_constant_eV/Å²": 31.2, "own_wavenumber_cm⁻¹": 778, "quartiles_cm⁻¹": [520, 940, 940]}, {"axis": "0.04 -0.60 0.80", "force_constant_eV/Å²": 18.3, "own_wavenumber_cm⁻¹": 597, "quartiles_cm⁻¹": [360, 650, 740]}, {"axis": "0.43 0.73 0.53", "force_constant_eV/Å²": 16.9, "own_wavenumber_cm⁻¹": 573, "quartiles_cm⁻¹": [270, 650, 700]}]}], "bonds_by_method_Å": {"mean from N#1 to O#2 and O#3": {"r²SCAN": 1.447, "HSE06": 1.422, "PBEsol": 1.439, "RPBE": 1.456}}, "host_crystal": {"primitive_cell_Å": ["0.0000 5.0301 0.0000", "0.0000 0.0000 5.0588", "5.2461 0.0000 0.0000"], "supercell_matrices": {"96 sites": [[0, 0, 2], [1, 2, 0], [-2, 0, 1]]}}, "run_times": ["r²SCAN relaxation, force constants and local modes, in VASP, in the small cell (96 atoms): 7,302 s on 16 vCPUs (AMD EPYC).", "HSE06 relaxation and displacements, in VASP, in the small cell (96 atoms): 5,983 s on 32 vCPUs (Intel Xeon).", "PBEsol relaxation and displacements, in VASP, in the small cell (96 atoms): 1,089 s on 16 vCPUs (AMD EPYC).", "RPBE relaxation and displacements, in VASP, in the small cell (96 atoms): 1,282 s on 16 vCPUs (AMD EPYC).", "r²SCAN single point at another spin, in VASP, in the small cell (96 atoms): 243 s on 32 vCPUs (AMD EPYC)."]}